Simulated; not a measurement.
{"series": "Thermal ALD on RuAl(110) from Ru(acac)2(CO)2", "what_changes": "the co-reactant", "about": "These values are gathered from the members' own records, and the series may have further members that aren't given here. A pair of members is compared in the methods that have both. The methods disagree on it if two put it in opposite orders, each by more than any stated margin, and it's otherwise too close to tell if one is within that margin. Signs are counted likewise. A percentage is null where the mean size is within the margin. Agreement between methods doesn't show that they're right.", "quantities": [{"quantity": "the width of the film's window of self-limited growth up to 400 °C, in K (25 for each temperature in it)", "methods_and_checks": ["Our own mean-field simulations of thermal ALD on one face of the film, every 25 °C from 50 to 650 °C, with rate constants from plane-wave DFT: rev-vdW-DF2's structures and vibrations, and each functional's single points. Doses are 10 Pa of the precursor for 2 s and 100 Pa of each co-reactant for 10 s. optB88-vdW is close kin to rev-vdW-DF2, and RPBE has no dispersion, which can give a molecule a false barrier to landing. The model has only the film's own surface and buries free carbon only where a quantity says so, so it can miss the decomposition that ends a real window. It assumes that by-products never return, so that an uphill cycle can run, that a dose of Si or B limits itself, and that just one layer of a compound film can react in a cycle, and mixes freely. It also assumes that H and a co-reactant's own species don't crowd the precursor's, though in DFT's layers they do. Many windows rest on that, so a note gives rev-vdW-DF2's value with shared crowding where it differs. Each cycle has its own list of steps, whose choice can change a carbon-bearing precursor's growth hundreds of times, and decide whether there is any. A full layer can jam, since a step's products need their whole size in it, which can give a false lack of growth. Growth can be very sensitive to those sizes: making one residue 7% smaller cut one cycle's a hundredfold, and giving fragments that differ only in H their own sizes, in place of one, moved some onsets by over 200 K, in several functionals alike. Growth counts as the film's where it's near its composition, the precursor doesn't go on depositing with its residues, and no one foreign solid stays favoured, with over one atom a nm² of its foreign elements on the face, through all the doses (in unlimited growth, the precursor's) of the last cycle, or of most of the last ones where they swing. One usually is after some dose, so a real film may be impure. Growth doesn't count as self-limited where a longer dose of the precursor, or of a co-reactant with Al or Zn, was found to raise the deposit steeply, to several layers. All four functionals put every checked deposition from a halide, a carbonyl or RuO4 too far uphill, by about half of its enthalpy's mean size, so a lack of growth, or etching, may be false even where they agree. This model missed our pass mark against published processes (70% of each outcome right, and temperatures within 50 K, better than guessing their median and 75% in order). So did an earlier version, whose cases guided its changes. It ran at its own doses, on flat faces, and is fitted to no case, but wasn't built blind to any. Growth counted, self-limited or not, at any temperature that the paper tried, unless one foreign solid stayed favoured. The figures are rev-vdW-DF2's. Its new cases are too few for a pass. Of 6 processes that grew the metal, it grew it in 3, but all of those are just old cases with one more dose. In 6 that grew an oxide or a nitride, it grew no metal, but nothing else either. For 7 precursors, its temperatures of decomposition were a mean 219 K from the published ones (42% of the absolute temperature; +162 K with its sign), or 120 K (23%; +40 K) if their carbon can become graphite, against 85 K for guessing their median. Many of the published ones are only upper bounds, and one is disputed. On the old cases, which are no test of the changes, it grew the metal in 19 of the 24 that did (RPBE in 4, and rev-vdW-DF2 in 2 if every adsorbate crowds every other), and wrongly in 3 of the 11 that didn't. It was off by 78 K (16%; +58 K) in 18 lowest reported temperatures of growth, against 47 K for guessing, and by 267 K (50%; +255 K) in 8 of decomposition, or 126 K (24%; +37 K) with graphite, against 86 K. Temperatures outside 50 to 650 °C count as those ends, and without graphite 9 of the 15 precursors didn't decompose below 650 °C. Most of the processes that grew the metal burn the ligands of Ru, Rh or Ir, and none confirms the model's growth from a chloride, or of a silicide or an aluminide. The model also missed our pass mark on published processes for Co, Cu, Ni, Pt, W and four nitrides, with no silicide or aluminide among them. They were listed beforehand, but the model was then changed after runs on closely related cycles, and a few weren't calculated. In rev-vdW-DF2 it grew the metal in 13 of 15 that did (7 if every adsorbate crowds every other, and 4 in RPBE), though two of those were only a Cu precursor's own decomposition. The count stayed at 13 until more of nitrogen's steps were added, which made it 14, but that came after these results had been seen, so the gain is no test. It grew the metal in just 2 of 12 more that had been set aside as poorer tests. It grew a conducting nitride in 2 of 10 that did, and only from 450 °C. Of 28 that gave an oxide, another nitride or nothing, it wrongly grew the conductor in 11 (4 with that crowding), and nothing in 14. With O₂ or O₃ as the only co-reactant, all 12 processes of Co, Cu, Ni and W really gave oxides, but it gave the metal in 7. It was off by a mean 122 K (23% of the absolute temperature; +89 K with its sign) in 11 lowest reported temperatures of growth, most of all on the nitrides, against 79 K for guessing their median. In 11 temperatures of decomposition, many only bounds and none on Cu or Ni, it was off by 264 K (51%; +264 K), or 135 K (26%; +84 K) with graphite, against 66 K. Those figures count as 650 °C the 2 that didn't grow below that, and the 7 that didn't decompose (1 with graphite)."], "members": [{"member": "Al(C2H5)3", "note": "The precursor's carbon has no sink in the model's main runs, so any that stays shuts the face, and limits the growth by assumption. A lack of deposition by the precursor alone, or a window's upper end, is therefore no sign that it's stable. In the other limit, if its carbon can also become graphite with no barrier, which may be too easy, the precursor alone first goes on depositing at 450 °C in rev-vdW-DF2. Only bare C atoms and chains become graphite, so any other fragments can jam the face, and delay that by over 100 K.", "rev-vdW-DF2": 0.0, "r²SCAN+rVV10": 0.0, "optB88-vdW": 0.0, "RPBE": 0.0}, {"member": "Al(CH3)2Cl and then H2", "note": "With shared crowding, 25 K. The precursor's carbon has no sink in the model's main runs, so any that stays shuts the face, and limits the growth by assumption. A lack of deposition by the precursor alone, or a window's upper end, is therefore no sign that it's stable. In the other limit, if its carbon can also become graphite with no barrier, which may be too easy, the precursor alone first goes on depositing at 450 °C in rev-vdW-DF2. Only bare C atoms and chains become graphite, so any other fragments can jam the face, and delay that by over 100 K. At 300 to 325 °C in rev-vdW-DF2 the cycles don't settle, but swing, and their mean is given. Such swings need the model's uniform layer, and may not be real.", "rev-vdW-DF2": 0.0, "r²SCAN+rVV10": 0.0, "optB88-vdW": 0.0, "RPBE": 0.0}, {"member": "Al(CH3)3", "note": "The precursor's carbon has no sink in the model's main runs, so any that stays shuts the face, and limits the growth by assumption. A lack of deposition by the precursor alone, or a window's upper end, is therefore no sign that it's stable. In the other limit, if its carbon can also become graphite with no barrier, which may be too easy, the precursor alone first goes on depositing at 450 °C in rev-vdW-DF2. Only bare C atoms and chains become graphite, so any other fragments can jam the face, and delay that by over 100 K.", "rev-vdW-DF2": 0.0, "r²SCAN+rVV10": 0.0, "optB88-vdW": 0.0, "RPBE": 0.0}, {"member": "Al(CH3)3 and then H2", "note": "With shared crowding, 25 K. The precursor's carbon has no sink in the model's main runs, so any that stays shuts the face, and limits the growth by assumption. A lack of deposition by the precursor alone, or a window's upper end, is therefore no sign that it's stable. In the other limit, if its carbon can also become graphite with no barrier, which may be too easy, the precursor alone first goes on depositing at 450 °C in rev-vdW-DF2. Only bare C atoms and chains become graphite, so any other fragments can jam the face, and delay that by over 100 K.", "rev-vdW-DF2": 0.0, "r²SCAN+rVV10": 0.0, "optB88-vdW": 0.0, "RPBE": 0.0}, {"member": "Al(CH3CH(CH2)CH3)3", "note": "The precursor's carbon has no sink in the model's main runs, so any that stays shuts the face, and limits the growth by assumption. A lack of deposition by the precursor alone, or a window's upper end, is therefore no sign that it's stable. In the other limit, if its carbon can also become graphite with no barrier, which may be too easy, the precursor alone first goes on depositing at 450 °C in rev-vdW-DF2. Only bare C atoms and chains become graphite, so any other fragments can jam the face, and delay that by over 100 K.", "rev-vdW-DF2": 0.0, "r²SCAN+rVV10": 0.0, "optB88-vdW": 0.0, "RPBE": 0.0}, {"member": "Al(N(CH3)2)3 and then H2", "note": "With shared crowding, 75 K. The precursor's carbon has no sink in the model's main runs, so any that stays shuts the face, and limits the growth by assumption. A lack of deposition by the precursor alone, or a window's upper end, is therefore no sign that it's stable. In the other limit, if its carbon can also become graphite with no barrier, which may be too easy, the precursor alone first goes on depositing at 450 °C in rev-vdW-DF2. Only bare C atoms and chains become graphite, so any other fragments can jam the face, and delay that by over 100 K. In rev-vdW-DF2 at 375 °C a dose converts or removes nearly all of the main solid in the one layer within reach, so with a deeper reach it might go on.", "rev-vdW-DF2": 0.0, "r²SCAN+rVV10": 0.0, "optB88-vdW": 0.0, "RPBE": 0.0}, {"member": "AlCl3 and then H2", "note": "The precursor's carbon has no sink in the model's main runs, so any that stays shuts the face, and limits the growth by assumption. A lack of deposition by the precursor alone, or a window's upper end, is therefore no sign that it's stable. In the other limit, if its carbon can also become graphite with no barrier, which may be too easy, the precursor alone first goes on depositing at 450 °C in rev-vdW-DF2. Only bare C atoms and chains become graphite, so any other fragments can jam the face, and delay that by over 100 K.", "rev-vdW-DF2": 0.0, "r²SCAN+rVV10": 0.0, "optB88-vdW": 0.0, "RPBE": 0.0}, {"member": "AlH(CH3)2", "note": "The precursor's carbon has no sink in the model's main runs, so any that stays shuts the face, and limits the growth by assumption. A lack of deposition by the precursor alone, or a window's upper end, is therefore no sign that it's stable. In the other limit, if its carbon can also become graphite with no barrier, which may be too easy, the precursor alone first goes on depositing at 450 °C in rev-vdW-DF2. Only bare C atoms and chains become graphite, so any other fragments can jam the face, and delay that by over 100 K. In r²SCAN+rVV10 the equations couldn't be integrated at some temperatures up to 400 °C, which count as giving no growth.", "rev-vdW-DF2": 0.0, "r²SCAN+rVV10": 0.0, "optB88-vdW": 0.0, "RPBE": 0.0}, {"member": "AlH3(N(CH3)3)", "note": "The precursor's carbon has no sink in the model's main runs, so any that stays shuts the face, and limits the growth by assumption. A lack of deposition by the precursor alone, or a window's upper end, is therefore no sign that it's stable. In the other limit, if its carbon can also become graphite with no barrier, which may be too easy, the precursor alone first goes on depositing at 450 °C in rev-vdW-DF2. Only bare C atoms and chains become graphite, so any other fragments can jam the face, and delay that by over 100 K.", "rev-vdW-DF2": 0.0, "r²SCAN+rVV10": 0.0, "optB88-vdW": 0.0, "RPBE": 0.0}], "agreement": {"margin": 25.0, "all methods but RPBE": {"on_each_member's_sign": {"agree": 0, "disagree": 0, "too_close_to_tell": 9}, "on_each_pair's_order": {"agree": 0, "disagree": 0, "too_close_to_tell": 36}}, "all methods": {"on_each_member's_sign": {"agree": 0, "disagree": 0, "too_close_to_tell": 9}, "on_each_pair's_order": {"agree": 0, "disagree": 0, "too_close_to_tell": 36}}, "r²SCAN+rVV10 against rev-vdW-DF2": {"on_each_member's_sign": {"agree": 0, "disagree": 0, "too_close_to_tell": 9}, "on_each_pair's_order": {"agree": 0, "disagree": 0, "too_close_to_tell": 36}, "mean_difference": 0.0, "mean_absolute_difference_as_percent_of_the_mean_size": null, "mean_absolute_difference_in_changes_between_members_as_percent_of_their_mean_size": null}, "optB88-vdW against rev-vdW-DF2": {"on_each_member's_sign": {"agree": 0, "disagree": 0, "too_close_to_tell": 9}, "on_each_pair's_order": {"agree": 0, "disagree": 0, "too_close_to_tell": 36}, "mean_difference": 0.0, "mean_absolute_difference_as_percent_of_the_mean_size": null, "mean_absolute_difference_in_changes_between_members_as_percent_of_their_mean_size": null}, "RPBE against rev-vdW-DF2": {"on_each_member's_sign": {"agree": 0, "disagree": 0, "too_close_to_tell": 9}, "on_each_pair's_order": {"agree": 0, "disagree": 0, "too_close_to_tell": 36}, "mean_difference": 0.0, "mean_absolute_difference_as_percent_of_the_mean_size": null, "mean_absolute_difference_in_changes_between_members_as_percent_of_their_mean_size": null}}}]}